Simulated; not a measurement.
{"formula": "Nb7Se12", "space_group": "C2/m", "property": "Bader charges", "method": {"name": "r²SCAN+rVV10, with Bader's analysis of the density", "program": "our DFT code", "known_error": "In our tests on over 100 crystals, our DFT code's and VASP's mean charges of an element differed by 0.01 e in the median, and by about 0.3 e at most, in perchlorates, where our DFT code's match a calculation with all the electrons."}, "notes": ["Sites are numbered by element in the order of the structure's list, and are given only where an element's atoms differ by 0.05 e or more.", "A Bader charge is not an oxidation state: in a salt it's usually smaller, and in an alloy it also counts how the atoms share the space.", "Our own script averages the atoms' charges, and gives any maximum of the density on a bond between two like atoms of a non-metal or metalloid to those atoms.", "Electrons between the atoms, as in an electride, count as an atom's unless the density has a maximum there.", "The remaining notes are on the crystal's structure and ground state.", "r²SCAN+rVV10 can give a metal moments that are too large, or that the real one lacks, and can choose the wrong order."], "caution": "The crystal's structure or ground state is in some doubt; see the notes after the results.", "values": {"mean_charges_e": {"Nb": 1.42, "Se": -0.83}, "charges_of_unlike_sites_e": {"Nb1": 1.5, "Nb2": 1.41, "Nb3": 1.41, "Se1": -0.74, "Se2": -0.92, "Se3": -0.92, "Se4": -0.74}, "mean_basin_volumes_Å3": {"Nb": 14.3, "Se": 25.6}}, "structure": {"cell": {"a": 6, "b": 10.391, "c": 13.195, "beta": 98.68}, "sites": [["Nb", "2a", 0, 0, 0], ["Nb", "4i", 0.0837, 0, 0.252], ["Nb", "8j", 0.0841, 0.3334, 0.253], ["Se", "4i", 0.2062, 0, 0.6203], ["Se", "4i", 0.2975, 0, 0.8765], ["Se", "8j", 0.2104, 0.1692, 0.1235], ["Se", "8j", 0.2076, 0.3338, 0.6203]], "relaxed_in": "r²SCAN+rVV10", "starting_structure": "a guess, made by putting other elements into another crystal's structure, and relaxing or resizing it with learned potentials"}, "ground_state": {"method": "r²SCAN+rVV10", "program": "our DFT code", "energy_above_hull_meV_per_atom": 11, "magnetic_order": "antiferromagnetic", "kind_of_order_is_decided_in_this_method": false}, "notes_on_the_results": {"notes": ["The remaining notes are on the crystal's structure and ground state.", "The magnetic order is undecided, since the lowest states are too close to rank with confidence."]}, "run_times": {"this_property": ["Our DFT code, r²SCAN+rVV10 single point with Bader charges (38 atoms, 128 k-points, spin-polarised): 4.0 min on 16 vCPUs (AMD EPYC)."]}}